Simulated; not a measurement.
{"subject": "Diffusion of F along the coincidence interface of Ru(0001) with Si-terminated 3C-SiC(111)", "series": ["Solutes and the host's own atoms diffusing along the coincidence interface of Ru(0001) with Si-terminated 3C-SiC(111), in which the moving element changes", "Diffusion of F along interfaces of Ru (hcp), in which the liner or cap changes"], "method": "Plane-wave PAW r²SCAN, at a cutoff of 570 eV, with no spin–orbit coupling, zero-point energy, tunnelling or entropy. The periodic cell has 156 sites and one defect, 9.4 Å from its images. Its size is fixed, as are the atoms at its second interface, 14.8 Å away through the Ru and 10.3 Å on the other side. The perfect crystal's cell has 96 sites, and meshes that are about as dense. A learned potential proposed the defect's forms and the hops between them, some of several atoms at once, from 4.5 Å into the Ru, where heights are negative, to 1.0 Å beyond the interface. The guest wasn't tried on the sites of the SiC or inside that, where it may lie lower. An optimiser of ours then relaxed on r²SCAN's forces the forms that might be lowest, and the forms and saddles of the lowest routes, aiming at 0.03 eV/Å, on 6 k-points and with a Gaussian smearing of 0.25 eV. Those runs had no spin. Hops in which atoms pass from site to site in a ring round the cell were left out. Each relaxed hop was traced from end to end, in steps that move no atom by more than about 1 Å, so a short one may have no points but its ends and its top. No frequencies were calculated. Each energy is a single point on 31 k-points, with a search for lower electronic states, extrapolated from a smearing of 0.15 eV. There the program solves a few k-points and interpolates to the rest, and the search's trials take a coarser mesh. The other methods are such single points on r²SCAN's deciding structures, on 31 k-points, scaled to their own volume of Ru: PBEsol (510 eV, lengths × 0.9954) and RPBE (510 eV, lengths × 1.0116). Lengths, charges and moments are r²SCAN's. A route is a chain of hops that carries F on without end, at least partly along the named direction, and its migration barrier is its highest point over that defect's lowest form. A guest and its vacancy or extra atom travel together, within about half the cell's width, so routes on which they part are left out. Each activation energy counts from the lowest state in its own cell, so where the interface binds the mover it can have a higher one than the crystal and still carry more. An activation energy adds the cost of forming that defect from the lowest state of F in the same cell, with the host's atoms taken from or given to the perfect crystal.", "known_errors": "In random cases without a gap, a second search, twice as hard and on another potential, changed the easiest direction's value by 0.03 eV on average (2% of the mean value), and by over 0.1 eV in 4 of 32, and the other direction's by 0.02 eV on average (1% of the mean value), and by over 0.1 eV in 3 of 32. In tests, mostly of metals' grain boundaries, a new search in a cell of about twice the area changed the easiest direction's value by 0.15 eV on average (8% of the mean value), and by over 0.1 eV in 7 of 12, and the other direction's by 0.13 eV on average (6% of the mean value), and by over 0.1 eV in 3 of 11. One ordered boundary or interface at 0 K isn't a real one, which is more disordered and has many routes.", "lab_check": "This sort missed its lab check, of activation energies along wires' interfaces. Differences between liners or caps were off by 0.39 eV, or 128% of their measured size. Real liners and caps are often amorphous, and ours are crystals.", "clean_interface": {"method": "r²SCAN", "surface_cells_of_wire_and_partner": [4, 3], "angle_between_their_shortest_lattice_vectors_deg": 30.0, "wire_strain_percent": 0, "partner_principal_strains_percent": [1.4, 1.4], "wire_thickness_A": 14.8, "partner_thickness_A": 10.3, "wire_atoms_in_a_full_layer": 12, "wire_atoms_added_at_the_interface": 0, "wires_outer_layers": [{"atoms": 12, "spacing_from_the_partners_first_layer_A": 2.27}], "pairs_across_the_interface": {"Ru-C": {"shortest_A": 2.71}, "Ru-Si": {"shortest_A": 2.44, "within_3.08_A": {"pairs_per_nm2": 23.7, "mean_A": 2.65}}}, "work_of_separation_J_m2": 4.11, "work_of_parting_one_layer_within_the_wire_J_m2": 5.15, "found_by": "learned potentials' searches over translations and the number of the wire's atoms, with the lowest forms relaxed in r²SCAN. The orientation and termination were chosen, and the interface was kept sharp."}, "doubts": ["Some of these results are doubtful; see the notes after them."], "in_the_perfect_crystal": [{"defect": "F on a site", "searched": {"PET-MAD": {"starts": 5, "forms": 1}, "r²SCAN": {"forms": 1}}, "forms": [{"form": "A", "F": {"neighbours_A": {"Ru": [2.14, 2.15, 2.15]}, "next_atom_beyond_those_A": 2.85, "Voronoi_volume_A3": 13.5, "from_the_nearest_Ru_site_A": 0.73, "Bader_charge_e": -0.68}, "over_the_lowest_form_eV": {"r²SCAN": 0.0}}], "lowest_form_over_the_lowest_state_of_F_here_eV": {"r²SCAN": 0.0, "PBEsol": 0.0, "RPBE": 0.0}}, {"defect": "F in place of Ru, with one Ru vacancy", "not_calculated": "The learned potential put this defect's forms, and any routes that it found, over 1 eV above another's."}, {"defect": "F as an interstitial", "searched": {"PET-MAD": {"starts": 23, "forms": 2, "paths": 28}, "r²SCAN": {"forms": 2, "paths": 4, "further_tops_looked_at": 2}}, "forms": [{"form": "A", "F": {"neighbours_A": {"Ru": [1.93, 1.98, 1.98, 1.98]}, "next_atom_beyond_those_A": 2.79, "Voronoi_volume_A3": 10.5, "Bader_charge_e": -0.7}, "over_the_lowest_form_eV": {"r²SCAN": 0.0}}, {"form": "B", "F": {"neighbours_A": {"Ru": [1.99, 1.99, 1.99, 2.31, 2.32, 2.32]}, "next_atom_beyond_those_A": 3.18, "Voronoi_volume_A3": 9.8, "Bader_charge_e": -0.73}, "over_the_lowest_form_eV": {"r²SCAN": 0.23}}], "lowest_form_over_the_lowest_state_of_F_here_eV": {"r²SCAN": 1.39, "PBEsol": 1.48, "RPBE": 1.5}, "main_hops": [{"hop": 1, "between_forms": ["B", "B"], "atoms_that_move_A": [["F", 2.13]], "F_at_the_top": {"neighbours_A": {"Ru": [1.89, 1.89, 1.89]}, "next_atom_beyond_those_A": 2.69, "Voronoi_volume_A3": 10.0, "Bader_charge_e": -0.7}, "top_over_its_two_ends_eV": {"r²SCAN": [0.32, 0.32]}, "top_over_the_lowest_form_eV": {"r²SCAN": 0.55}}], "lowest_route_in_any_direction": {"hops_in_a_repeat": 2, "repeat_A": 4.26, "highest_hop": 1, "migration_barrier_eV": {"r²SCAN": 0.55, "PBEsol": 0.45, "RPBE": 0.44}}}], "at_the_interface": [{"defect": "F on a site", "searched": {"PET-OMAD": {"starts": 20, "forms": 5}, "r²SCAN": {"forms": 1}}, "forms": [{"form": "A", "F": {"height_A": -0.28, "neighbours_A": {"Si": [1.65]}, "next_atom_beyond_those_A": 2.37, "Voronoi_volume_A3": 15.1, "from_the_nearest_Ru_site_A": 1.08, "Bader_charge_e": -0.91}, "over_the_lowest_form_eV": {"r²SCAN": 0.0}}], "lowest_form_over_the_lowest_state_of_F_here_eV": {"r²SCAN": 0.0, "PBEsol": 0.0, "RPBE": 0.0}}, {"defect": "F in place of Ru, with one Ru vacancy", "searched": {"PET-OMAD": {"starts": 88, "forms": 57, "paths": 171}, "r²SCAN": {"forms": 7, "paths": 8, "further_tops_looked_at": 3}}, "forms": [{"form": "A", "F": {"height_A": -0.36, "neighbours_A": {"Si": [1.65]}, "next_atom_beyond_those_A": 2.5, "Voronoi_volume_A3": 18.1, "from_the_nearest_Ru_site_A": 1.24, "Bader_charge_e": -0.9}, "emptiest_Ru_site_before_it_was_emptied": {"height_A": -1.03, "neighbours_A": {"Ru": [2.67, 2.67, 2.67, 2.69, 2.69, 2.69, 2.75, 2.75, 2.75], "C": [2.71], "Si": [2.86, 2.86, 2.86]}, "next_atom_beyond_those_A": 3.83, "Voronoi_volume_A3": 14.3}, "nearest_atom_to_that_site_now_A": 1.85, "F_to_that_A": 1.85, "over_the_lowest_form_eV": {"r²SCAN": 0.0}}, {"form": "B", "F": {"height_A": -0.35, "neighbours_A": {"Si": [1.65]}, "next_atom_beyond_those_A": 2.29, "Voronoi_volume_A3": 17.3, "from_the_nearest_Ru_site_A": 1.14, "Bader_charge_e": -0.9}, "emptiest_Ru_site_before_it_was_emptied": {"height_A": -1.17, "neighbours_A": {"Si": [2.44], "Ru": [2.56, 2.59, 2.61, 2.67, 2.69, 2.69, 2.72, 2.72, 2.75]}, "next_atom_beyond_those_A": 3.34, "Voronoi_volume_A3": 14.2}, "nearest_atom_to_that_site_now_A": 2.34, "F_to_that_A": 2.34, "over_the_lowest_form_eV": {"r²SCAN": 0.44}}, {"form": "C", "F": {"height_A": -0.35, "neighbours_A": {"Si": [1.65]}, "next_atom_beyond_those_A": 2.3, "Voronoi_volume_A3": 17.3, "from_the_nearest_Ru_site_A": 1.14, "Bader_charge_e": -0.91}, "emptiest_Ru_site_before_it_was_emptied": {"height_A": -1.17, "neighbours_A": {"Si": [2.44], "Ru": [2.56, 2.59, 2.61, 2.67, 2.69, 2.69, 2.72, 2.72, 2.75]}, "next_atom_beyond_those_A": 3.34, "Voronoi_volume_A3": 14.2}, "nearest_atom_to_that_site_now_A": 2.27, "F_to_that_A": 2.27, "over_the_lowest_form_eV": {"r²SCAN": 0.47}}, {"form": "D", "F": {"height_A": -0.34, "neighbours_A": {"Si": [1.65]}, "next_atom_beyond_those_A": 2.46, "Voronoi_volume_A3": 15.7, "from_the_nearest_Ru_site_A": 1.01, "Bader_charge_e": -0.91}, "emptiest_Ru_site_before_it_was_emptied": {"height_A": -1.17, "neighbours_A": {"Si": [2.44], "Ru": [2.56, 2.59, 2.61, 2.67, 2.69, 2.69, 2.72, 2.72, 2.75]}, "next_atom_beyond_those_A": 3.34, "Voronoi_volume_A3": 14.2}, "nearest_atom_to_that_site_now_A": 2.44, "F_to_that_A": 2.98, "over_the_lowest_form_eV": {"r²SCAN": 0.97}}, {"form": "E", "F": {"height_A": -0.33, "neighbours_A": {"Si": [1.64]}, "next_atom_beyond_those_A": 2.46, "Voronoi_volume_A3": 15.7, "from_the_nearest_Ru_site_A": 1.0, "Bader_charge_e": -0.91}, "emptiest_Ru_site_before_it_was_emptied": {"height_A": -1.17, "neighbours_A": {"Si": [2.44], "Ru": [2.56, 2.59, 2.61, 2.67, 2.69, 2.69, 2.72, 2.72, 2.75]}, "next_atom_beyond_those_A": 3.34, "Voronoi_volume_A3": 14.2}, "nearest_atom_to_that_site_now_A": 2.43, "F_to_that_A": 3.11, "over_the_lowest_form_eV": {"r²SCAN": 0.99}}], "lowest_form_over_the_lowest_state_of_F_here_eV": {"r²SCAN": 0.69, "PBEsol": 0.93, "RPBE": 0.58}, "main_hops": [{"hop": 1, "between_forms": ["B", "E"], "atoms_that_move_A": [["F", 2.56]], "F_at_the_top": {"height_A": -0.48, "neighbours_A": {"Si": [2.12, 2.29], "Ru": [2.33, 2.75], "C": [2.52]}, "next_atom_beyond_those_A": 2.87, "Voronoi_volume_A3": 16.2, "Bader_charge_e": -0.82}, "top_over_its_two_ends_eV": {"r²SCAN": [1.4, 0.85]}, "top_over_the_lowest_form_eV": {"r²SCAN": 1.84}}, {"hop": 2, "between_forms": ["C", "D"], "atoms_that_move_A": [["Ru", 2.77]], "Ru_at_the_top": {"height_A": -1.11, "neighbours_A": {"F": [2.4], "Si": [2.43], "Ru": [2.44, 2.46]}, "next_atom_beyond_those_A": 2.72, "Voronoi_volume_A3": 17.1, "Bader_charge_e": -0.0, "moment_muB": 1.26}, "top_over_its_two_ends_eV": {"r²SCAN": [1.98, 1.47]}, "top_over_the_lowest_form_eV": {"r²SCAN": 2.45}}], "lowest_route_along_[2-1-10]": {"hops_in_a_repeat": 12, "repeat_A": {"[2-1-10]": 5.41, "[01-10]": 0.0}, "highest_hop": 2, "migration_barrier_eV": {"r²SCAN": 2.45, "PBEsol": 2.36, "RPBE": 2.41}}, "lowest_route_along_[01-10]": {"hops_in_a_repeat": 12, "repeat_A": {"[2-1-10]": 2.7, "[01-10]": 4.68}, "highest_hop": 2, "migration_barrier_eV": {"r²SCAN": 2.45, "PBEsol": 2.36, "RPBE": 2.41}}}, {"defect": "F as an interstitial", "searched": {"PET-MAD": {"starts": 74, "forms": 23, "paths": 117}, "r²SCAN": {"forms": 1, "paths": 2, "further_tops_looked_at": 15}}, "forms": [{"form": "A", "F": {"height_A": 0.07, "neighbours_A": {"Si": [1.64]}, "next_atom_beyond_those_A": 2.08, "Voronoi_volume_A3": 11.4, "Bader_charge_e": -0.89}, "over_the_lowest_form_eV": {"r²SCAN": 0.0}}], "lowest_form_over_the_lowest_state_of_F_here_eV": {"r²SCAN": 0.93, "PBEsol": 0.89, "RPBE": 0.98}, "main_hops": [{"hop": 1, "between_forms": ["A", "A"], "atoms_that_move_A": [["F", 2.76]], "F_at_the_top": {"height_A": 0.14, "neighbours_A": {"Si": [1.93, 2.21, 2.35], "Ru": [2.0, 2.15], "C": [2.33]}, "next_atom_beyond_those_A": 2.5, "Voronoi_volume_A3": 9.8, "Bader_charge_e": -0.83}, "top_over_its_two_ends_eV": {"r²SCAN": [0.86, 0.86]}, "top_over_the_lowest_form_eV": {"r²SCAN": 0.86}}, {"hop": 2, "between_forms": ["A", "A"], "atoms_that_move_A": [["F", 2.78]], "F_at_the_top": {"height_A": 0.34, "neighbours_A": {"Ru": [1.98, 2.46], "Si": [2.01, 2.05, 2.07], "C": [2.35, 2.39, 2.4]}, "next_atom_beyond_those_A": 2.85, "Voronoi_volume_A3": 9.7, "Bader_charge_e": -0.88}, "top_over_its_two_ends_eV": {"r²SCAN": [0.98, 0.98]}, "top_over_the_lowest_form_eV": {"r²SCAN": 0.98}}], "lowest_route_along_[2-1-10]": {"hops_in_a_repeat": 2, "repeat_A": {"[2-1-10]": 5.41, "[01-10]": 0.0}, "highest_hop": 2, "migration_barrier_eV": {"r²SCAN": 0.98, "PBEsol": 0.58, "RPBE": 0.8}}, "lowest_route_along_[01-10]": {"hops_in_a_repeat": 2, "repeat_A": {"[2-1-10]": 2.7, "[01-10]": 4.68}, "highest_hop": 2, "migration_barrier_eV": {"r²SCAN": 0.98, "PBEsol": 0.58, "RPBE": 0.8}}}], "result": {"in the perfect crystal": {"carried_in_r²SCAN_by": "F as an interstitial", "activation_energy_eV": {"r²SCAN": 1.94, "PBEsol": 1.92, "RPBE": 1.95}}, "along [2-1-10]": {"carried_in_r²SCAN_by": "F as an interstitial", "activation_energy_eV": {"r²SCAN": 1.91, "PBEsol": 1.47, "RPBE": 1.78}}, "along [01-10]": {"carried_in_r²SCAN_by": "F as an interstitial", "activation_energy_eV": {"r²SCAN": 1.91, "PBEsol": 1.47, "RPBE": 1.78}}, "segregation_energy_eV_negative_if_bound": {"r²SCAN": -3.04, "PBEsol": -2.83, "RPBE": -2.9}, "easiest_top_over_the_lowest_state_in_the_perfect_crystal_eV": {"r²SCAN": -1.13, "PBEsol": -1.36, "RPBE": -1.12}, "easiest_direction_less_the_perfect_crystal_eV": {"r²SCAN": -0.03, "PBEsol": -0.45, "RPBE": -0.17}, "agreement": "In PBEsol and RPBE the activation energy is lower along the interface. In r²SCAN the difference is within 0.05 eV of zero. They span 0.42 eV, or 93% of the largest.", "with_the_segregation_energy_counted": {"about": "That difference plus the segregation energy is the change in the activation energy of the flux of F, while it's dilute and in equilibrium with the perfect crystal. A strongly bound one soon fills its sites, and then gains less.", "easiest_direction_less_the_perfect_crystal_eV": {"r²SCAN": -3.06, "PBEsol": -3.28, "RPBE": -3.07}, "agreement": "The methods agree on the sign. In r²SCAN, PBEsol and RPBE that flux has a lower activation energy along the interface. They span 0.22 eV, or 7% of the largest."}, "log10_rates": {"about": "The common logarithm of (kT/h) exp(−E/kT), per second, with that activation energy as E. The prefactor is assumed, and entropies and correlation are left out, so it may be off by a few powers of ten.", "at_100_C": {"easiest direction": {"r²SCAN": -12.9, "PBEsol": -7.0, "RPBE": -11.2, "spread": 5.9}, "perfect crystal": {"r²SCAN": -13.3, "PBEsol": -13.0, "RPBE": -13.4, "spread": 0.4}}, "at_400_C": {"easiest direction": {"r²SCAN": -1.2, "PBEsol": 2.1, "RPBE": -0.2, "spread": 3.3}, "perfect crystal": {"r²SCAN": -1.4, "PBEsol": -1.2, "RPBE": -1.5, "spread": 0.3}}}}, "structures": {"of": "F as an interstitial, at the interface, relaxed in r²SCAN", "cell_A": [[8.1126, 4.6838, 0.0], [-8.1126, 4.6838, 0.0], [0.0, 0.0, 25.0647]], "interface_at_z_A": 12.53, "symbols": "Ru Ru Ru Ru Si Si Si C C C Ru Ru Ru Ru Si Si Si C C C Ru Ru Ru Ru Si Si Si C C C Ru Ru Ru Ru Ru Ru Ru Ru Ru Ru Ru Ru Ru Ru Ru Ru Ru Ru Ru Ru Ru Ru Ru Ru Si Si Si C C C Si Si Si C C C Si Si Si C C C Ru Ru Ru Ru Ru Ru Ru Ru Ru Ru Ru Ru Ru Ru Ru Ru Ru Ru Ru Ru Ru Ru Ru Ru Si Si Si C C C Si Si Si C C C Si Si Si C C C Ru Ru Ru Ru Ru Ru Ru Ru Ru Ru Ru Ru Ru Ru Ru Ru Ru Ru Ru Ru Ru Ru Ru Ru Si Si Si C C C Si Si Si C C C Si Si Si C C C F", "lowest_form_A": [[-0.41, 3.94, 23.75], [0.94, 1.61, 23.8], [3.64, 1.61, 23.75], [2.3, 3.95, 23.75], [2.74, 1.61, 21.24], [0.05, 0.05, 21.24], [0.04, 3.16, 21.24], [-1.76, 3.17, 21.89], [0.94, 1.61, 21.71], [3.65, 0.05, 21.92], [-3.11, 8.63, 23.75], [-1.76, 6.29, 23.8], [0.94, 6.29, 23.75], [-0.4, 8.64, 23.75], [0.03, 6.3, 21.24], [-2.66, 4.74, 21.24], [-2.66, 7.84, 21.24], [-4.46, 7.85, 21.89], [-1.76, 6.29, 21.71], [0.94, 4.73, 21.92], [2.3, 8.63, 23.75], [3.65, 6.29, 23.8], [6.34, 6.29, 23.75], [5.0, 8.64, 23.75], [5.44, 6.3, 21.24], [2.75, 4.74, 21.24], [2.75, 7.84, 21.24], [0.94, 7.85, 21.89], [3.65, 6.29, 21.71], [6.35, 4.73, 21.92], [0.93, 0.04, 0.76], [-0.43, 2.4, 0.76], [2.29, 2.4, 0.76], [3.63, 0.05, 0.76], [-0.44, 3.95, 2.87], [0.92, 1.61, 2.88], [3.62, 1.61, 2.87], [2.27, 3.96, 2.87], [-0.46, 2.4, 5.0], [0.9, 0.05, 5.0], [3.6, 0.06, 5.01], [2.25, 2.4, 5.0], [0.89, 1.61, 7.12], [-0.48, 3.97, 7.12], [2.24, 3.96, 7.13], [3.6, 1.62, 7.14], [-0.49, 2.39, 9.19], [0.86, 0.02, 9.22], [3.56, 0.07, 9.25], [2.23, 2.4, 9.23], [0.86, 1.49, 11.22], [-0.6, 4.03, 11.13], [2.33, 4.05, 11.3], [3.5, 1.64, 11.34], [2.85, 1.58, 13.71], [-2.63, 4.68, 13.66], [0.14, 3.15, 14.18], [-1.69, 3.16, 14.39], [1.02, 1.54, 14.42], [3.71, 0.02, 14.39], [3.69, 0.03, 16.25], [-1.73, 3.16, 16.28], [1.01, 1.55, 16.3], [-0.81, 1.6, 16.87], [1.9, 0.02, 16.89], [1.88, 3.15, 16.88], [1.87, 3.16, 18.75], [-0.83, 1.6, 18.75], [1.87, 0.04, 18.76], [0.05, 0.02, 19.35], [0.05, 3.18, 19.35], [2.79, 1.6, 19.35], [-1.77, 4.72, 0.76], [-3.14, 7.08, 0.76], [-0.41, 7.08, 0.76], [0.93, 4.73, 0.76], [-3.14, 8.64, 2.87], [-1.79, 6.3, 2.88], [0.92, 6.3, 2.87], [-0.44, 8.64, 2.87], [-3.16, 7.08, 5.0], [-1.81, 4.74, 5.0], [0.9, 4.74, 5.01], [-0.45, 7.08, 5.0], [-1.82, 6.31, 7.13], [-3.18, 8.65, 7.14], [-0.48, 8.63, 7.13], [0.89, 6.31, 7.14], [-3.18, 7.1, 9.26], [-1.9, 4.78, 9.22], [0.88, 4.76, 9.22], [-0.48, 7.08, 9.25], [-1.85, 6.32, 11.39], [-3.15, 8.62, 11.33], [-0.45, 8.67, 11.33], [0.82, 6.29, 11.33], [0.14, 6.28, 13.68], [-5.32, 9.38, 13.68], [-2.64, 7.9, 13.65], [-4.42, 7.85, 14.38], [-1.71, 6.28, 14.23], [1.02, 4.75, 14.47], [1.01, 4.76, 16.32], [-4.42, 7.85, 16.24], [-1.72, 6.29, 16.18], [-3.51, 6.28, 16.84], [-0.83, 4.74, 16.85], [-0.83, 7.83, 16.84], [-0.84, 7.84, 18.73], [-3.53, 6.29, 18.73], [-0.84, 4.74, 18.74], [-2.65, 4.71, 19.34], [-2.65, 7.87, 19.34], [0.08, 6.29, 19.34], [3.64, 4.72, 0.76], [2.27, 7.08, 0.76], [5.0, 7.08, 0.76], [6.34, 4.73, 0.76], [2.27, 8.64, 2.87], [3.62, 6.3, 2.88], [6.32, 6.3, 2.88], [4.97, 8.64, 2.87], [2.25, 7.08, 5.0], [3.6, 4.74, 5.0], [6.3, 4.74, 5.01], [4.96, 7.08, 5.0], [3.59, 6.3, 7.14], [2.24, 8.64, 7.13], [4.92, 8.64, 7.12], [6.29, 6.3, 7.13], [2.24, 7.08, 9.26], [3.58, 4.76, 9.26], [6.28, 4.74, 9.25], [4.92, 7.09, 9.25], [3.59, 6.32, 11.41], [2.24, 8.62, 11.34], [4.93, 8.7, 11.33], [6.24, 6.31, 11.3], [5.57, 6.27, 13.65], [0.08, 9.37, 13.69], [2.78, 7.9, 13.66], [1.0, 7.84, 14.38], [3.71, 6.3, 14.23], [6.4, 4.72, 14.38], [6.39, 4.72, 16.24], [0.99, 7.84, 16.25], [3.69, 6.29, 16.18], [1.91, 6.3, 16.87], [4.58, 4.74, 16.84], [4.58, 7.83, 16.85], [4.57, 7.84, 18.74], [1.88, 6.3, 18.75], [4.57, 4.73, 18.73], [2.76, 4.72, 19.35], [2.77, 7.86, 19.36], [5.49, 6.28, 19.35], [0.59, 3.16, 12.6]], "top_of_the_easiest_route_A": [[-0.41, 3.94, 23.75], [0.94, 1.61, 23.8], [3.64, 1.61, 23.75], [2.3, 3.95, 23.75], [2.74, 1.61, 21.24], [0.05, 0.05, 21.24], [0.04, 3.16, 21.24], [-1.76, 3.17, 21.89], [0.94, 1.61, 21.71], [3.65, 0.05, 21.92], [-3.11, 8.63, 23.75], [-1.76, 6.29, 23.8], [0.94, 6.29, 23.75], [-0.4, 8.64, 23.75], [0.03, 6.3, 21.24], [-2.66, 4.74, 21.24], [-2.66, 7.84, 21.24], [-4.46, 7.85, 21.89], [-1.76, 6.29, 21.71], [0.94, 4.73, 21.92], [2.3, 8.63, 23.75], [3.65, 6.29, 23.8], [6.34, 6.29, 23.75], [5.0, 8.64, 23.75], [5.44, 6.3, 21.24], [2.75, 4.74, 21.24], [2.75, 7.84, 21.24], [0.94, 7.85, 21.89], [3.65, 6.29, 21.71], [6.35, 4.73, 21.92], [0.95, 0.03, 0.76], [-0.42, 2.39, 0.76], [2.31, 2.4, 0.76], [3.65, 0.05, 0.76], [-0.41, 3.95, 2.88], [0.94, 1.6, 2.89], [3.65, 1.6, 2.88], [2.3, 3.95, 2.88], [-0.41, 2.39, 5.01], [0.94, 0.04, 5.01], [3.65, 0.04, 5.03], [2.3, 2.38, 5.01], [0.94, 1.6, 7.15], [-0.42, 3.95, 7.14], [2.3, 3.94, 7.15], [3.67, 1.6, 7.15], [-0.41, 2.39, 9.25], [0.94, 0.02, 9.26], [3.64, 0.03, 9.26], [2.31, 2.35, 9.23], [0.93, 1.54, 11.3], [-0.41, 3.91, 11.32], [2.32, 4.03, 11.15], [3.61, 1.56, 11.32], [2.8, 1.58, 13.74], [-2.7, 4.68, 13.68], [-0.02, 3.22, 13.74], [-1.79, 3.18, 14.4], [0.91, 1.57, 14.3], [3.65, 0.04, 14.4], [3.64, 0.04, 16.26], [-1.77, 3.17, 16.26], [0.93, 1.6, 16.21], [-0.86, 1.61, 16.85], [1.84, 0.05, 16.85], [1.84, 3.16, 16.84], [1.84, 3.16, 18.73], [-0.86, 1.61, 18.73], [1.84, 0.05, 18.73], [0.03, 0.03, 19.34], [0.03, 3.19, 19.34], [2.76, 1.61, 19.34], [-1.76, 4.72, 0.76], [-3.12, 7.08, 0.76], [-0.4, 7.08, 0.76], [0.94, 4.73, 0.77], [-3.11, 8.63, 2.88], [-1.76, 6.29, 2.89], [0.94, 6.29, 2.88], [-0.41, 8.63, 2.88], [-3.11, 7.07, 5.01], [-1.76, 4.72, 5.01], [0.94, 4.73, 5.03], [-0.41, 7.07, 5.01], [-1.76, 6.29, 7.16], [-3.11, 8.62, 7.14], [-0.41, 8.62, 7.16], [0.95, 6.3, 7.15], [-3.11, 7.07, 9.28], [-1.77, 4.73, 9.27], [0.92, 4.75, 9.23], [-0.42, 7.06, 9.28], [-1.77, 6.28, 11.46], [-3.08, 8.6, 11.35], [-0.39, 8.67, 11.34], [0.89, 6.27, 11.35], [0.09, 6.3, 13.68], [-5.37, 9.42, 13.78], [-2.68, 7.91, 13.68], [-4.42, 7.87, 14.4], [-1.77, 6.29, 14.22], [0.93, 4.77, 14.41], [0.94, 4.74, 16.26], [-4.46, 7.86, 16.26], [-1.76, 6.29, 16.18], [-3.55, 6.29, 16.84], [-0.87, 4.75, 16.84], [-0.87, 7.84, 16.83], [-0.86, 7.85, 18.72], [-3.55, 6.29, 18.73], [-0.87, 4.74, 18.73], [-2.68, 4.72, 19.35], [-2.67, 7.87, 19.34], [0.06, 6.29, 19.34], [3.65, 4.72, 0.76], [2.28, 7.07, 0.76], [5.01, 7.08, 0.76], [6.35, 4.73, 0.76], [2.3, 8.63, 2.88], [3.65, 6.29, 2.89], [6.35, 6.29, 2.88], [5.0, 8.63, 2.88], [2.29, 7.07, 5.01], [3.65, 4.72, 5.02], [6.36, 4.73, 5.02], [5.0, 7.07, 5.01], [3.65, 6.3, 7.15], [2.3, 8.63, 7.15], [5.0, 8.62, 7.16], [6.36, 6.29, 7.15], [2.31, 7.06, 9.28], [3.69, 4.76, 9.24], [6.35, 4.72, 9.26], [5.0, 7.06, 9.27], [3.64, 6.26, 11.48], [2.31, 8.58, 11.34], [5.01, 8.66, 11.35], [6.31, 6.28, 11.35], [5.5, 6.29, 13.68], [0.01, 9.38, 13.69], [2.72, 7.91, 13.68], [0.94, 7.86, 14.37], [3.66, 6.32, 14.26], [6.35, 4.73, 14.38], [6.35, 4.74, 16.24], [0.94, 7.86, 16.24], [3.65, 6.3, 16.21], [1.86, 6.3, 16.85], [4.54, 4.75, 16.85], [4.54, 7.85, 16.86], [4.54, 7.85, 18.74], [1.85, 6.3, 18.73], [4.54, 4.74, 18.73], [2.73, 4.72, 19.34], [2.74, 7.87, 19.35], [5.47, 6.29, 19.35], [1.86, 3.18, 12.87]]}, "notes_on_the_results": {"doubts": ["For F in place of Ru, with one Ru vacancy, at the interface: the final single point at its highest point along [2-1-10] is magnetic, which lowers it by 0.06 eV in r²SCAN, and it wasn't relaxed in that state.", "For F in place of Ru, with one Ru vacancy, at the interface: the final single point at its highest point along [01-10] is magnetic, which lowers it by 0.06 eV in r²SCAN, and it wasn't relaxed in that state."]}, "run_times": ["search for forms and paths on the learned potential PET-OMAD, 8 runs (155 to 156 atoms): 2 to 728 s each on 8 vCPUs (AMD EPYC, Intel Xeon).", "search for forms and paths on the learned potential PET-OMAD (155 atoms): 817 s on 16 vCPUs (Intel Xeon).", "search for forms and paths on the learned potential PET-MAD (157 atoms): 1,370 s on 16 vCPUs (Intel Xeon).", "force constants on the learned potential PET-OMAD, from which DFT's optimiser starts, 5 runs (155 to 156 atoms): 40 to 122 s each on 8 vCPUs (AMD EPYC, Intel Xeon).", "r²SCAN relaxations of forms, paths and saddles in the DFT code, 15 runs (155 to 157 atoms): 10 to 145 s each on one H100.", "r²SCAN single point, with a search for lower electronic states, in the DFT code, 17 runs (96 to 157 atoms): 33 to 81 s each on one H100.", "PBEsol stresses of the perfect crystal, for its lattice, in the DFT code (2 atoms): 13 s on 16 vCPUs (AMD EPYC).", "PBEsol single point, with a search for lower electronic states, in the DFT code, 6 runs (155 to 157 atoms): 27 to 31 s each on one H100.", "RPBE stresses of the perfect crystal, for its lattice, in the DFT code (2 atoms): 13 s on 16 vCPUs (AMD EPYC).", "RPBE single point, with a search for lower electronic states, in the DFT code, 6 runs (155 to 157 atoms): 29 to 45 s each on one H100.", "force constants on the learned potential PET-MAD, from which DFT's optimiser starts, 3 runs (157 atoms): 69 to 117 s each on 8 vCPUs (AMD EPYC).", "search for forms and paths on the learned potential PET-MAD, 13 runs (95 to 157 atoms): 2 to 1,142 s each on 8 vCPUs (AMD EPYC, Intel Xeon).", "r²SCAN relaxations of forms, paths and saddles in the DFT code, 8 runs (96 to 97 atoms): 221 to 1,678 s each on 8 vCPUs (AMD EPYC 9755, Intel Xeon).", "PBEsol single point, with a search for lower electronic states, in the DFT code, 4 runs (96 to 97 atoms): 311 to 858 s each on 8 vCPUs (AMD EPYC, AMD EPYC 9755).", "RPBE single point, with a search for lower electronic states, in the DFT code, 4 runs (96 to 97 atoms): 413 to 688 s each on 8 vCPUs (AMD EPYC, AMD EPYC 9755)."]}